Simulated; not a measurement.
{"property": "nucleation of a metal on a surface: a small cluster, flat against heaped", "metal": "Ir", "atoms": 6, "substrate": "α-cristobalite SiO₂(101) with 4.9 F per nm²", "series": ["Ir clusters on α-cristobalite SiO₂(101) with 4.9 F per nm², by the number of atoms", "Clusters of 6 atoms on α-cristobalite SiO₂(101) with 4.9 F per nm², by the metal", "Clusters of 6 Ir atoms, by the substrate"], "slab": "The slab was cut from the bulk crystal, with two sheets of tetrahedra. Its lowest layers are held at the bulk's places, and their cut bonds are capped with H. Its top was annealed with the learned potential PET-MAD-S 1.6, and r²SCAN+rVV10 then chose among several forms. Its cell has 104 atoms.", "method": "Plane-wave PAW DFT, with a dipole correction, a 2×2 k-mesh and 0.03 eV of Gaussian smearing, from which the energies are extrapolated to none. r²SCAN+rVV10 (cutoff 570 eV) chose the structures. PBEsol (510 eV) and rev-vdW-DF2 (510 eV) relaxed those again wherever they give a value, with no wider search. All are on r²SCAN+rVV10's lattice. HSE06+D3(BJ) (510 eV) gives single points on r²SCAN+rVV10's structures. In the DFT code each final energy had a search for lower electronic states with collinear spins, which doesn't try every magnetic order. There is no spin–orbit, zero-point or thermal term, and no vibrations were calculated. The free atom is in each method's lowest state, which needn't be the real atom's.", "search": "The learned potentials PET-MAD-S v1.6.0 and PET-OMat-S v1.0.0 (with D3) and a third one relaxed 658 random, grown and altered starts, some of them as deep as the lone adatom, and any that split or came within 4.3 Å of its periodic image was dropped. r²SCAN+rVV10 at 450 eV on a 1×1 k-mesh shifted off Γ began to relax 39 of their low structures, and went on with 8, of which 5 had the full settings. A potential also chose some of the relaxations' steps, but every structure here ends on DFT's own forces (at most 0.06 eV/Å, or 0.08 in the other relaxed methods). The flat cluster was relaxed from a structure that another search had found.", "definitions": "A cluster is heaped if an atom sits on top of others, or stands over 1.2 Å above one and clearly further from the slab, so an upright one counts. Any other is called flat, and can be tilted, puckered or even three-dimensional. Either may be a saddle. One under which a bond of the slab has parted counts apart, as reacted. Reactions, alloying and defects weren't searched for. But for their difference, the energies are of the lower of flat and heaped, and a positive binding is a gain.", "known_errors": "This method missed our own marks against measurements. In r²SCAN+rVV10, dimers' binding on metals had a median error of 47% (0.09 eV; always guessing the measured median gives 34%), too strong in 6 of 14, with the right sign in 10 of 11 changes over 0.1 eV. Lone atoms' binding, nearly all on metals, had a median error of 26% (0.53 eV; always guessing the measured median gives 15%), too strong in 21 of 26, with the right sign in 48 of 62 changes over 0.1 eV. Whether the flat cluster of six is the lower gave the observed wetting in 50 of 59 pairs, and wrongly said 'wets' in 9 and 'does not wet' in 0, while guessing that metals alone are wetted gets 50. No nitride, silica or passivated face was among these. A search of twice the effort from another seed, on 25 random pairs of this sort, ended over 0.1 eV lower for 8 of 129 structures and as much higher for 1 (by at most 1.2 eV, or 11% of that one's binding against free atoms). It found 6 forms that the first hadn't, and missed 3. With a denser mesh (and a metal one layer thicker) or a wider sheet, the binding per atom of 12 clusters of four against free atoms moved by at most 0.09 eV (2%). Heaped less flat moved by at most 0.11 eV (10% of its mean size), but for one case whose new search missed the lowest heap, by 2.0 eV.", "doubts": ["Some of these results are doubtful; see the notes after them."], "note": "Its flat form's atoms differ in height by 1.4 Å, so that form isn't a level layer.", "energies_eV": {"heaped less flat, for the whole cluster (positive if flat is lower)": {"r²SCAN+rVV10": -1.42, "rev-vdW-DF2": -0.87, "HSE06+D3(BJ)": -1.3}, "binding per atom, against lone adatoms": {"r²SCAN+rVV10": 3.25, "PBEsol": 3.29, "HSE06+D3(BJ)": 2.99}, "binding of the last atom, against a lone adatom": {"r²SCAN+rVV10": 4.27, "PBEsol": 4.24}, "energy per atom over the bulk metal": {"r²SCAN+rVV10": 3.46, "PBEsol": 3.59, "rev-vdW-DF2": 3.35}, "binding per atom, against free atoms": {"r²SCAN+rVV10": 4.11, "PBEsol": 4.79, "rev-vdW-DF2": 4.36, "HSE06+D3(BJ)": 3.56}, "binding against two clusters, of 4 and 2 atoms": {"r²SCAN+rVV10": 5.13, "PBEsol": 5.36, "rev-vdW-DF2": 5.1, "HSE06+D3(BJ)": 4.64}, "binding against two clusters, of 3 and 3 atoms": {"r²SCAN+rVV10": 5.76, "rev-vdW-DF2": 5.86}}, "agreement_on_the_sign": {"heaped less flat, for the whole cluster (positive if flat is lower)": "all 3 methods agree", "binding per atom, against lone adatoms": "all 3 methods agree"}, "changes_of_form": ["In PBEsol the flat cluster became heaped."], "reacted_over_the_lowest_intact_in_r²SCAN+rVV10_eV": -0.29, "structures_in_r²SCAN+rVV10": {"surface_cell_ang": [[12.86, 0.0], [-2.05, 12.69]], "flat": {"shape": "three-dimensional", "raised_atoms": 0, "distances_between_neighbours_ang": [2.36, 2.36, 2.36, 2.36, 2.37, 2.37, 2.47, 2.52, 2.52], "each_atom's_nearest_in_the_slab_ang": ["F 3.30", "F 3.57", "F 3.07, F 3.14, F 3.46", "F 3.60", "F 3.14, F 3.21, F 3.36", "F 3.09, F 3.22, O 3.37, O 3.51"], "heights_over_the_clean_slab's_highest_atom_but_H_ang": [2.63, 1.86, 1.72, 1.79, 1.61, 1.2], "largest_move_of_a_slab_atom_but_H_ang": 0.32, "bader_charge_e": 0.13, "atoms'_Hirshfeld_moments_muB": [-0.9, 0.1, -1.0, 0.1, -1.0, 0.6], "moment_of_the_cell_muB": -2.0, "highest_filled_and_lowest_empty_level_on_the_mesh_from_the_vacuum_eV": [-5.25, -4.71], "binding_within_the_cluster_lifted_off_and_frozen_eV": 22.31, "binding_of_that_frozen_cluster_to_the_slab_eV": 0.95, "distance_to_its_periodic_image_ang": 8.7, "atoms_from_its_middle_ang": ["Ir 0.89 0.94 0.83", "Ir -1.41 0.28 0.06", "Ir -0.63 2.51 -0.08", "Ir 0.41 -1.39 -0.01", "Ir 2.55 -0.40 -0.19", "Ir -1.80 -1.94 -0.60"], "nearest_slab_atoms_ang": ["F 0.71 4.67 -1.80", "F -4.64 -1.66 -1.80", "F 4.46 1.50 -1.80", "F 0.94 1.19 -2.46", "F -0.96 -4.81 -1.79", "F 4.53 -2.17 -2.25", "O -2.07 -3.39 -3.63", "F -2.82 4.12 -2.23", "O -3.20 -0.06 -3.22"]}, "heaped": {"shape": "three-dimensional", "raised_atoms": 3, "distances_between_neighbours_ang": [2.29, 2.35, 2.37, 2.38, 2.39, 2.43, 2.44, 2.48, 2.52], "each_atom's_nearest_in_the_slab_ang": ["F 3.62", "O 2.36", "F 2.87", "F 3.18", "F 5.24", "F 4.16"], "heights_over_the_clean_slab's_highest_atom_but_H_ang": [1.78, 0.82, 1.45, 2.42, 3.89, 2.92], "largest_move_of_a_slab_atom_but_H_ang": 0.18, "bader_charge_e": 0.08, "atoms'_Hirshfeld_moments_muB": [1.8, 0.8, 1.0, 1.2, 1.8, 1.1], "moment_of_the_cell_muB": 8.0, "highest_filled_and_lowest_empty_level_on_the_mesh_from_the_vacuum_eV": [-4.96, -4.38], "binding_within_the_cluster_lifted_off_and_frozen_eV": 23.92, "binding_of_that_frozen_cluster_to_the_slab_eV": 0.76, "distance_to_its_periodic_image_ang": 9.5, "atoms_from_its_middle_ang": ["Ir -1.81 0.00 -0.43", "Ir 0.02 -1.19 -1.39", "Ir 1.53 0.67 -0.76", "Ir -0.19 1.82 0.21", "Ir -0.67 -0.06 1.68", "Ir 1.11 -1.23 0.71"], "nearest_slab_atoms_ang": ["O -0.77 -1.43 -3.61", "F 3.41 -0.40 -2.66", "F -2.27 -3.07 -2.29", "F -0.45 2.93 -2.76", "Si 0.25 -0.63 -4.61", "Si -2.08 -2.39 -3.69"]}, "reacted": {"shape": "three-dimensional", "distances_between_neighbours_ang": [2.28, 2.34, 2.36, 2.37, 2.38, 2.42, 2.44, 2.47, 2.61], "each_atom's_nearest_in_the_slab_ang": ["O 1.94", "Si 3.81", "F 4.51", "F 3.94", "F 2.38", "F 3.65"], "heights_over_the_clean_slab's_highest_atom_but_H_ang": [0.24, 2.34, 3.31, 2.81, 1.26, 1.97], "slab_bonds_parted": {"O–Si": 1}, "largest_move_of_a_slab_atom_but_H_ang": 1.69, "bader_charge_e": 0.15, "atoms'_Hirshfeld_moments_muB": [0.0, 0.7, 1.0, 1.2, 0.2, 0.8], "moment_of_the_cell_muB": 4.0, "highest_filled_and_lowest_empty_level_on_the_mesh_from_the_vacuum_eV": [-4.9, -4.28], "distance_to_its_periodic_image_ang": 9.8, "atoms_from_its_middle_ang": ["Ir -0.53 0.34 -1.75", "Ir -1.38 1.08 0.35", "Ir -0.78 -0.96 1.32", "Ir 1.57 -0.40 0.82", "Ir 0.18 -1.67 -0.73", "Ir 0.94 1.62 -0.02"], "nearest_slab_atoms_ang": ["O -0.30 1.14 -3.50", "Si -2.30 -0.28 -3.09", "F 1.53 -3.21 -1.94", "O 0.62 -1.98 -3.94", "F -3.40 -1.17 -2.35", "O -1.85 -1.18 -4.40", "O -3.15 0.96 -3.77", "Si 0.57 2.04 -4.46"]}}, "states_in_HSE06+D3(BJ)": {"flat": {"moment_of_the_cell_muB": -2.0, "highest_filled_and_lowest_empty_level_on_the_mesh_from_the_vacuum_eV": [-5.7, -4.31]}, "heaped": {"moment_of_the_cell_muB": 8.0, "highest_filled_and_lowest_empty_level_on_the_mesh_from_the_vacuum_eV": [-5.21, -3.81]}, "clean slab": {"band_edges_from_the_vacuum_on_a_2x2_mesh_through_Gamma_eV": [-10.29, -2.06]}, "D3's_part_of_heaped_less_flat_which_can_jump_with_coordination_eV": 0.28}, "lone_adatom": {"binding_against_the_free_atom_eV": {"r²SCAN+rVV10": 0.87, "PBEsol": 1.5, "HSE06+D3(BJ)": 0.57}, "in_r²SCAN+rVV10": {"each_atom's_nearest_in_the_slab_ang": ["O 2.02, F 2.18"], "heights_over_the_clean_slab's_highest_atom_but_H_ang": [-0.81], "largest_move_of_a_slab_atom_but_H_ang": 0.78, "bader_charge_e": 0.0, "atoms'_Hirshfeld_moments_muB": [1.0], "moment_of_the_cell_muB": 1.0, "highest_filled_and_lowest_empty_level_on_the_mesh_from_the_vacuum_eV": [-6.22, -4.78]}}, "free_atom's_unpaired_electrons": {"r²SCAN+rVV10": 3.0, "PBEsol": 3.0, "rev-vdW-DF2": 3.0, "HSE06+D3(BJ)": 3.0}, "bulk_metal_cohesive_energy_eV": {"r²SCAN+rVV10": 7.58, "PBEsol": 8.38, "rev-vdW-DF2": 7.71}, "clean_slab_in_r²SCAN+rVV10": {"band_edges_from_the_vacuum_on_a_2x2_mesh_through_Gamma_eV": [-9.39, -2.32]}, "other_runs": "Those of the lone adatom, the clean slab and the other references are in this pair's record of two atoms, and each smaller cluster's in its own.", "notes_on_the_results": {"doubts": ["The lone adatom lies 0.8 Å below the slab's highest atom but H, and so in the surface or a hollow of it.", "In r²SCAN+rVV10 the lone adatom has sunk into the surface, while 6 of the 6 atoms of the cluster that the energies use lie over 1.5 Å higher. So its bindings against lone adatoms include the cost of bringing those up, and don't say how atoms bind when they meet on top of the surface.", "With 1, 2, 3, 4, 5 and 6 Ir a reacted structure lies lower in r²SCAN+rVV10, so the intact ones that the energies use are only metastable.", "The program questioned the state or energy of the flat cluster of 5 in r²SCAN+rVV10 (unconfirmed_state), the flat cluster in PBEsol (unconfirmed_state) and the flat cluster in HSE06+D3(BJ) (unconfirmed_state)."]}, "run_times": ["relaxations with a learned potential, and not DFT, 5 runs (110 atoms): 1 to 31 s each on one shared H100.", "search for a cluster's structures on the learned potential PET-MAD-S v1.6.0 (110 atoms): 680 s on 8 vCPUs (Intel Xeon).", "search for a cluster's structures on the learned potential PET-OMat-S v1.0.0 (110 atoms): 933 s on 8 vCPUs (AMD EPYC).", "r²SCAN+rVV10 points of a first look at a cluster, in the DFT code, 12 runs (110 atoms): 172 to 609 s each on 8 vCPUs (AMD EPYC, Intel Xeon).", "r²SCAN+rVV10 points of a first look at a cluster (first steps chosen on PET-OMat-S v1.0.0, corrected to them), in the DFT code, 9 runs (110 atoms): 149 to 732 s each on 8 vCPUs (AMD EPYC, Intel Xeon).", "r²SCAN+rVV10 points of a first look at a cluster (first steps chosen on PET-MAD-S v1.6.0, corrected to them), in the DFT code, 9 runs (110 atoms): 181 to 1,320 s each on 8 vCPUs (AMD EPYC, Intel Xeon).", "r²SCAN+rVV10 points that relax a cluster (first steps chosen on PET-OMat-S v1.0.0, corrected to them), in the DFT code, 2 runs (110 atoms): 975 to 1,470 s each on 8 vCPUs (Intel Xeon).", "r²SCAN+rVV10 points that relax a cluster, in the DFT code, 6 runs (110 atoms): 209 to 1,429 s each on 8 vCPUs (AMD EPYC, Intel Xeon).", "r²SCAN+rVV10 points that relax a cluster, with the search for lower states, in the DFT code, 4 runs (110 atoms): 706 to 3,580 s each on 16 vCPUs (AMD EPYC, Intel Xeon).", "r²SCAN+rVV10 points that relax a cluster, with the search for lower states (first steps chosen on PET-OMat-S v1.0.0, corrected to them), in the DFT code (110 atoms): 728 s on 16 vCPUs (AMD EPYC).", "search for a cluster's structures at the lone adatom's depth, on the learned potential PET-MAD-S v1.6.0, 3 runs (110 atoms): 230 to 499 s each on 16 vCPUs (AMD EPYC, Intel Xeon).", "search for a cluster's structures at the lone adatom's depth, on the learned potential PET-OMat-S v1.0.0, 3 runs (110 atoms): 248 to 437 s each on 16 vCPUs (AMD EPYC).", "r²SCAN+rVV10 points of a first look at a cluster (first steps chosen on PET-MAD-S v1.6.0, corrected to them), in the DFT code, 6 runs (110 atoms): 28 to 38 s each on one H100.", "r²SCAN+rVV10 points of a first look at a cluster (first steps chosen on PET-OMat-S v1.0.0, corrected to them), in the DFT code, 3 runs (110 atoms): 26 to 30 s each on one H100.", "PBEsol points that relax a cluster, with the search for lower states, in the DFT code, 2 runs (110 atoms): 276 to 698 s each on 16 vCPUs (AMD EPYC, Intel Xeon).", "rev-vdW-DF2 points that relax a cluster, with the search for lower states, in the DFT code, 2 runs (110 atoms): 503 to 854 s each on 16 vCPUs (Intel Xeon).", "HSE06+D3(BJ) single point of a cluster on its slab, with the search for lower states, in the DFT code, 2 runs (110 atoms): 169 to 278 s each on one H200.", "r²SCAN+rVV10 single points of a cluster lifted off its slab, with the search for lower states, in the DFT code, 2 runs (6 atoms): 751 to 803 s each on 8 vCPUs (Intel Xeon).", "r²SCAN+rVV10 points that relax a cluster, with the search for lower states, in the DFT code (110 atoms): 51 s on one H100.", "PBEsol points that relax a cluster, with the search for lower states, in the DFT code (110 atoms): 69 s on one H100.", "rev-vdW-DF2 points that relax a cluster, with the search for lower states, in the DFT code (110 atoms): 114 s on one H100.", "HSE06+D3(BJ) single point of a cluster on its slab, with the search for lower states, in the DFT code (110 atoms): 535 s on one H100.", "r²SCAN+rVV10 single points of a cluster lifted off its slab, with the search for lower states, in the DFT code (6 atoms): 37 s on one H100."]}